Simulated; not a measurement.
{"property": "segregation of a dopant, solute or vacancy to a planar fault", "host": "GaAs", "host_structure": "zinc-blende", "fault": "antiphase boundary on (1 1 0)", "guest": "interstitial He, neutral", "series": ["Interstitials at the antiphase boundary on (1 1 0) in zinc-blende GaAs"], "definition": "A segregation energy is that of the cell with the guest at a site, less that with it at the reference, 9.0 Å from the fault's middle. A negative one means that the fault binds the guest. The two elements change places across the boundary, so that as built like atoms bond, as many of each. As the clean fault relaxed, its two sides moved 0.3 Å sideways from the ideal structure's. The record is for this charge alone, which needn't be the stable one.", "method": "r²SCAN in VASP 6.6.1, with plane waves and PAW, in a fixed periodic cell of 216 sites, in which the faults lie 18 Å apart and the guest 11.3 Å from its images. The learned potential PET-MAD, which knows no charge, relaxed 37 starts, in the empty spheres and bonds near the fault and far from it. r²SCAN relaxed every atom from 9 starts, among them the potential's lowest forms, shaken and without symmetry. It took the PAW files As, Ga and He, and our own optimiser moved the atoms. Any Bader charges are critic2's, on VASP's grid, and any moments are within the PAW spheres. The plane waves had a cutoff of 520 eV, with Gaussian smearing of 0.01 eV, and energies are taken to zero width. The k-mesh was 2×2×1, shifted off Γ. Each final structure was run with and without spin, unless it had closed shells and a gap of over 0.4 eV, and the lower state kept. HSE06 and PBEsol repeated the main sites as single points on r²SCAN's structures, at 520 and 520 eV. The structures were scaled by 1.002 for PBEsol, which brings the pure host to that functional's own volume. HSE06 began from r²SCAN's spin, at the one k-point (¼, ¼, ¼) and with a coarser grid for the orbitals, and its energies add r²SCAN's change from those to its own mesh and grid. There is no spin–orbit coupling, and no vibration or temperature. Neighbours are listed out to 3.00 Å, or to 1.22 times the nearest one's distance if that is more. The clean fault's and the perfect crystal's values are from smaller cells, with their own meshes and cutoffs.", "known_errors": "No segregation energy has been checked against a measurement. Wider or longer cells moved ten guests' energies by 0.003 eV (3%) on average, and at most by 0.019. A search with about three times the starts, and harder shakes, changed one of 32 cases drawn at random by over 0.01 eV: an interstitial H, by 0.08. None of those guests had a lone pair. Any checks and tests that are quoted were made in another program, our DFT code, on like cells. On 33 cases in semiconductors, the two programs' segregation energies differed on average by 0.005 eV (2%) in r²SCAN and 0.004 (2%) in HSE06, and at most by 0.04 of 1.5 eV.", "agreement": "Every method is within 0.01 of zero.", "relaxation_volume_at_the_reference_from_the_cell's_pressure_r2SCAN_ang3": 3.8, "clean_fault_r2SCAN": {"energy_mJ_per_m2": 497, "expansion_along_the_normal_ang": 0.044}, "perfect_crystal_r2SCAN": {"space_group": "F-43m (216)", "unstrained_cell_to_which_the_indices_refer": {"a_ang": 5.672, "b_ang": 5.672, "c_ang": 5.672, "alpha": 90.0, "beta": 90.0, "gamma": 90.0}, "unstrained_gap_on_its_own_denser_mesh_eV": 0.98}, "structures_r2SCAN": {"about": "The atoms are those nearest the guest, in Å from it, with z along the fault's normal.", "cell_ang": [[0.0, 11.344, 0.0], [-12.032, 0.0, 0.0], [0.0, 0.0, 36.183]], "at_a_height_of_1.0_ang": ["He 0.000 0.000 0.000", "Ga -0.001 1.348 2.065", "Ga 2.053 -1.405 -0.064", "Ga -2.054 -1.404 -0.064", "As 0.000 1.594 -2.077", "Ga 2.020 0.121 -1.961", "Ga -2.022 0.120 -1.962", "As -0.001 -2.836 0.041", "As -0.001 2.850 0.049", "As 2.008 -0.093 2.044", "As -2.010 -0.092 2.045"], "at_the_reference": ["He 0.000 0.000 0.000", "Ga 0.001 1.436 -2.050", "Ga 0.001 1.434 2.053", "Ga -2.042 -1.454 0.002", "Ga 2.042 -1.455 0.001", "As 0.003 2.835 0.002", "As -2.010 -0.010 -2.005", "As 2.012 -0.010 -2.006", "As -2.010 -0.012 2.010", "As 2.013 -0.011 2.008", "As 0.001 -2.856 0.002"]}, "run_times": ["r²SCAN relaxation of the perfect crystal, in VASP (2 atoms): 119 s on 16 vCPUs (AMD EPYC).", "a search of a boundary's structures on the learned potential PET-MAD (36 atoms): 44 s on 16 vCPUs (AMD EPYC).", "r²SCAN relaxation of a fault, with single points of it and of the perfect crystal, in VASP (36 atoms): 2,932 s on 32 vCPUs (AMD EPYC).", "a search of a guest's sites and forms on the learned potential PET-MAD (216 atoms): 267 s on 16 vCPUs (AMD EPYC).", "r²SCAN runs of the wide cell without a guest, in VASP, 2 runs (216 atoms): 1,046 to 3,442 s each on 32 vCPUs (AMD EPYC, Intel Xeon).", "r²SCAN relaxation and single point of a guest at one site, in VASP, 9 runs (217 atoms): 3,171 to 6,864 s each on 32 vCPUs (AMD EPYC, Intel Xeon).", "HSE06 single points on r²SCAN's structures, in VASP, 3 runs (217 atoms): 5,203 to 8,194 s each on 32 vCPUs (AMD EPYC).", "PBEsol search for the perfect crystal's volume, in VASP (2 atoms): 22 s on 16 vCPUs (Intel Xeon).", "PBEsol single points on r²SCAN's structures, in VASP, 3 runs (217 atoms): 468 to 670 s each on 32 vCPUs (AMD EPYC)."]}